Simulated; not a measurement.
{"material": "C2/c Nb₂O₅(100) on Cmc2₁ Y₃GaO₆(110)", "family": "junctions of semiconductors and insulators", "design": {"substrate": "Y3GaO6", "film": "Nb2O5", "fit": 1}, "method": "One abrupt interface between two stoichiometric slabs in vacuum, at 0 K, with the film strained to the substrate. Indices are on the axes of each space group's standard setting. Each crystal was relaxed beforehand in r²SCAN+rVV10 in VASP. The learned potential PET-MAD ranked its faces and endings, and with D3 chose the arrangement, and but for magnetic metals and some other magnets set the film's thinning and inner displacements and each slab's far face, which DFT holds as they are. r²SCAN+rVV10 in our DFT code (PAW, 480 eV, dipole correction) relaxed up to 6 Å on each side of the interface, and the same atoms of each slab alone, for up to three pairs of endings. The values are those of the pair with the highest work of separation less the cost of its two cuts, which is the potential's less what the bare slabs gain in DFT. Band edges are those of the unstrained bulk crystals in HSE06, plus any spin–orbit shift from r²SCAN in VASP, lined up by the atoms' potentials in each slab's middle, and followed to the interface along any field there.", "check_against_measurements": {"summary": "The valence offsets were compared with published measurements on 103 pairs, whatever face was measured, and the conduction offsets on 40, many of them derived from measured gaps. They were 0.91 and 0.93 eV off (root mean square). Half of the valence offsets were within 0.38 eV, but 19 missed by over 1 eV, and the worst by 3.9 eV. Sorted afterwards, those with a face that is said to be made neutral by a partly filled plane, or with a warning of a field, did no better than predicting no change, and those with a gap of over 6 eV were about 1.2 eV off. The work and the dipole are unchecked. About a fifth of the library was added after this comparison: most of its magnets, ordered alloys and semimetals, every crystal of over 24 atoms, and those with Pr, Nd or a noble gas.", "properties": {"valence offset": {"bar": "missed, with a mean error in a change of 0.92 eV, against a bar of 0.35 and 1.76 for predicting no change", "least_change_taken_as_resolved": "0.95 eV"}, "conduction offset": {"bar": "missed, with a mean error in a change of 0.70 eV, against a bar of 0.35 and 1.42 for predicting no change", "least_change_taken_as_resolved": "0.95 eV"}}}, "known_limit": "Our DFT code often warns that a k-mesh, which is shifted off Γ, lacks the crystal's symmetry. For 107 bulk crystals with that warning, the HSE06 gaps were within 0.1 eV of VASP's. Its effect on the slabs is untested.", "warnings": ["Nothing tests how far the two crystals would react in time, or whether this interface could be grown. Other faces, endings or oxygen contents can give very different values."], "caution": "Some of these results are doubtful; see the notes after them.", "substrate": {"formula": "Y3GaO6", "space_group": "Cmc2_1", "lattice_lengths_A": [8.82, 11.061, 5.396], "face": "(110)", "cells_in_the_ending": 1, "outer_planes_before_relaxing": "O, YO at 0.4 Å, GaO at 1.1 Å, YO at 1.9 Å", "on_the_relaxed_bare_face": "each element's outermost atom lies at a depth of 0.0 Å for O, 0.3 Å for Y and 0.7 Å for Ga", "hse06_gap_eV": 5.43, "r2scan_rvv10_gap_without_spin_orbit_coupling_eV": 4.34, "spin_orbit_coupling_included": true, "bare_ionisation_energy_eV": 6.37, "bare_electron_affinity_eV": 0.93}, "film": {"formula": "Nb2O5", "space_group": "C2/c", "lattice_lengths_A": [12.77, 4.868, 5.545], "face": "(100)", "cells_in_the_ending": 1, "outer_planes_before_relaxing": "O₂, Nb₂ at 0.8 Å, O₂ at 1.2 Å, O₂ at 2.5 Å", "on_the_relaxed_bare_face": "each element's outermost atom lies at a depth of 0.0 Å for O and 1.0 Å for Nb", "note": "The lattice lengths are the unstrained crystal's, and the bare levels the strained film's.", "hse06_gap_eV": 4.11, "r2scan_rvv10_gap_without_spin_orbit_coupling_eV": 3.09, "spin_orbit_coupling_included": true, "bare_ionisation_energy_eV": 8.86, "bare_electron_affinity_eV": 4.76}, "fit": "3 cells of Nb₂O₅(100) on 2 of Y₃GaO₆(110), with [001] along [001], in 76.3 Å² and 246 atoms; the film is strained by −2.7% and −3.1% in the plane and +2.3% along its normal", "values": {"valence_offset_eV": -1.03, "conduction_offset_eV": -2.36, "work_of_separation_J_per_m2": 1.09, "shortest_distance_across_A": 2.01, "interface_dipole_eV": 1.47, "alignment": "staggered (type II), with the lower conduction edge in Nb₂O₅ and the higher valence edge in Y₃GaO₆"}, "standard_errors": {}, "definitions": {"valence_offset_eV": "The film's valence edge less the substrate's.", "conduction_offset_eV": "The film's conduction edge less the substrate's.", "work_of_separation_J_per_m2": "The energy to part the interface into two relaxed slabs, with the film still strained.", "shortest_distance_across_A": "The shortest distance between an atom of the substrate and one of the film.", "interface_dipole_eV": "How far joining raises the film's levels against the substrate's, from where a common vacuum level puts them."}, "search": ["the learned potential PET-MAD, with D3's dispersion, relaxed 32 placings, and has a work of separation of 1.14 J/m² for this one", "Y₃GaO₆ ends, before relaxing and in one cell of its face, in O, YO at 0.4 Å, GaO at 1.1 Å, YO at 1.9 Å", "Nb₂O₅ ends, before relaxing and in one cell of its face, in O₂, Nb₂ at 0.8 Å, O₂ at 1.2 Å, O₂ at 2.5 Å"], "other_endings": [], "bonding": "shortest distance across 2.01 Å (Nb–O, the film's atom first); contacts within 1.17 times their covalent radii and 0.7 Å of both atoms' shortest: Nb–O 2.6 per nm² at 2.01–2.04 Å, O–Y 6.6 per nm² at 2.32–2.92 Å", "structure": {"cell_A": [[5.396, 0.0, 0.0], [0.0, 14.147, 0.0], [0.0, 0.0, 53.76]], "symbols": "O Y O Ga O Y O O Y O O Y O O Y O Ga O Y O O Y O Ga O Y O O Y O O Y O O Y O Ga O Y O O Y O Ga O Y O O Y O O Y O O Y O Ga O Y O O Y O Ga O Y O O Y O O Y O O Y O Ga O Y O O Y O Ga O Y O O Y O O Y O O Y O Ga O Y O O Y O Ga O Y O O Y O O Y O O Y O Ga O Y O O O Nb Nb O O O O O O Nb Nb O O O O Nb Nb O O O O O O Nb Nb O O O O Nb Nb O O O O O O Nb Nb O O O O Nb Nb O O O O O O Nb Nb O O O O Nb Nb O O O O O O Nb Nb O O O O Nb Nb O O O O O O Nb Nb O O O O Nb Nb O O O O O O Nb Nb O O O O Nb Nb O O O O O O Nb Nb O O O O Nb Nb O O O O O O Nb Nb O O", "substrate_atoms": 120, "positions_from_the_learned_potential_A": [[1.51, 6.77, 7.21], [2.26, 4.75, 7.49], [1.37, 2.82, 7.45], [2.21, 1.25, 7.94], [3.99, 1.38, 8.27], [5.18, 6.66, 8.87], [3.93, 4.74, 8.76], [1.18, 4.93, 9.31], [5.35, 3.0, 9.4], [1.27, 1.09, 9.63], [3.99, 6.8, 10.76], [2.69, 4.8, 10.93], [3.92, 2.92, 11.14], [1.21, 3.19, 11.44], [2.44, 1.34, 11.54], [1.4, 6.39, 12.15], [4.98, 6.58, 12.32], [4.01, 5.1, 12.92], [5.15, 3.15, 13.04], [4.2, 0.84, 13.38], [1.5, 1.51, 13.92], [2.45, 6.28, 14.25], [1.31, 4.33, 14.38], [2.28, 2.85, 14.98], [4.1, 3.04, 15.14], [5.15, 1.02, 15.71], [3.92, 6.24, 15.87], [1.22, 6.53, 16.11], [0.0, 4.61, 16.39], [1.31, 2.59, 16.56], [4.01, 1.34, 17.63], [2.7, 6.38, 17.8], [3.92, 4.47, 18.09], [1.22, 4.76, 18.32], [2.45, 2.9, 18.49], [1.4, 0.88, 19.06], [4.98, 1.08, 19.21], [4.01, 6.67, 19.81], [5.15, 4.72, 19.94], [4.2, 2.41, 20.27], [1.5, 3.09, 20.81], [2.45, 0.78, 21.15], [1.31, 5.9, 21.27], [2.27, 4.44, 21.88], [4.09, 4.64, 22.01], [5.14, 2.62, 22.59], [3.93, 0.78, 22.72], [1.21, 1.03, 22.97], [5.33, 6.17, 23.39], [1.31, 4.24, 23.45], [3.99, 3.03, 24.43], [2.68, 0.91, 24.69], [3.84, 6.12, 25.09], [1.14, 6.25, 25.53], [2.44, 4.38, 25.4], [1.38, 2.5, 25.86], [4.99, 2.63, 25.99], [4.09, 1.14, 26.37], [4.94, 6.19, 27.03], [4.19, 3.95, 27.04], [1.51, 13.84, 7.21], [2.26, 11.82, 7.49], [1.37, 9.89, 7.45], [2.21, 8.33, 7.94], [3.99, 8.45, 8.27], [5.18, 13.74, 8.87], [3.93, 11.81, 8.76], [1.18, 12.0, 9.31], [5.35, 10.07, 9.4], [1.27, 8.16, 9.63], [3.99, 13.87, 10.76], [2.69, 11.88, 10.93], [3.92, 10.0, 11.14], [1.21, 10.26, 11.44], [2.44, 8.41, 11.54], [1.4, 13.47, 12.15], [4.98, 13.65, 12.32], [4.01, 12.17, 12.92], [5.15, 10.22, 13.04], [4.2, 7.91, 13.38], [1.5, 8.59, 13.92], [2.45, 13.35, 14.25], [1.31, 11.4, 14.38], [2.28, 9.92, 14.98], [4.1, 10.11, 15.14], [5.15, 8.1, 15.71], [3.92, 13.31, 15.87], [1.22, 13.6, 16.11], [0.0, 11.69, 16.39], [1.31, 9.66, 16.56], [4.01, 8.41, 17.63], [2.7, 13.46, 17.8], [3.92, 11.54, 18.09], [1.22, 11.84, 18.32], [2.45, 9.97, 18.49], [1.4, 7.96, 19.06], [4.98, 8.15, 19.21], [4.01, 13.74, 19.81], [5.15, 11.79, 19.94], [4.2, 9.49, 20.27], [1.5, 10.16, 20.81], [2.45, 7.85, 21.15], [1.31, 12.98, 21.27], [2.28, 11.49, 21.86], [4.1, 11.64, 22.03], [5.13, 9.64, 22.77], [3.88, 7.79, 22.8], [1.2, 8.03, 23.09], [0.01, 13.27, 23.24], [1.32, 11.23, 23.41], [4.02, 9.77, 24.72], [2.58, 7.99, 24.84], [3.86, 13.11, 24.74], [1.25, 13.35, 25.29], [2.54, 11.43, 25.31], [1.33, 9.61, 25.85], [5.01, 9.82, 26.42], [4.11, 8.28, 27.17], [5.02, 13.43, 26.64], [4.25, 11.44, 26.88], [3.68, 0.42, 46.55], [0.99, 4.71, 46.55], [5.16, 1.23, 45.67], [2.47, 3.88, 45.66], [1.41, 2.33, 45.63], [4.11, 2.8, 45.63], [2.33, 4.48, 43.88], [5.03, 0.64, 43.89], [0.41, 2.87, 42.54], [3.11, 2.25, 42.54], [1.91, 3.8, 42.14], [4.61, 1.32, 42.15], [3.72, 4.55, 41.28], [1.02, 0.57, 41.28], [2.01, 2.93, 40.2], [4.72, 2.2, 40.2], [3.83, 3.68, 39.33], [1.12, 1.46, 39.32], [5.32, 4.61, 38.93], [2.62, 0.5, 38.95], [0.7, 2.12, 37.58], [3.41, 3.0, 37.59], [4.2, 0.51, 36.23], [1.51, 4.62, 36.22], [0.3, 1.44, 35.84], [3.0, 3.66, 35.85], [2.1, 2.19, 34.97], [4.8, 2.93, 34.97], [0.4, 0.56, 33.9], [3.12, 4.55, 33.85], [2.2, 1.35, 33.05], [4.88, 3.86, 32.85], [3.67, 2.29, 32.63], [0.96, 2.84, 32.63], [4.55, 4.28, 31.02], [1.75, 0.76, 31.2], [2.75, 2.74, 29.32], [0.12, 2.31, 29.1], [4.3, 3.73, 29.11], [1.62, 1.1, 29.41], [0.69, 4.85, 28.52], [3.08, 0.16, 28.63], [3.68, 5.14, 46.55], [0.99, 9.43, 46.55], [5.16, 5.94, 45.67], [2.47, 8.59, 45.66], [1.41, 7.04, 45.63], [4.11, 7.52, 45.63], [2.33, 9.2, 43.88], [5.03, 5.35, 43.89], [0.41, 7.58, 42.54], [3.11, 6.97, 42.54], [1.91, 8.52, 42.14], [4.61, 6.03, 42.15], [3.72, 9.27, 41.28], [1.02, 5.28, 41.28], [2.01, 7.64, 40.2], [4.72, 6.91, 40.2], [3.83, 8.4, 39.33], [1.12, 6.17, 39.32], [5.32, 9.33, 38.93], [2.62, 5.22, 38.95], [0.7, 6.84, 37.58], [3.41, 7.71, 37.59], [4.2, 5.22, 36.23], [1.51, 9.33, 36.22], [0.3, 6.15, 35.84], [3.0, 8.37, 35.85], [2.1, 6.91, 34.97], [4.8, 7.64, 34.97], [0.38, 5.27, 33.84], [3.13, 9.26, 33.89], [2.21, 6.06, 33.08], [4.89, 8.55, 32.88], [3.71, 6.97, 32.59], [0.99, 7.56, 32.61], [4.59, 9.09, 31.12], [1.75, 5.32, 31.34], [2.65, 7.71, 29.74], [0.12, 7.16, 29.2], [4.2, 8.65, 29.2], [1.69, 6.03, 29.62], [0.43, 9.74, 28.56], [3.29, 5.47, 28.74], [3.68, 9.86, 46.55], [0.99, 14.14, 46.55], [5.16, 10.66, 45.67], [2.47, 13.31, 45.66], [1.41, 11.76, 45.63], [4.11, 12.24, 45.63], [2.33, 13.91, 43.88], [5.03, 10.07, 43.89], [0.41, 12.3, 42.54], [3.11, 11.68, 42.54], [1.91, 13.23, 42.14], [4.61, 10.75, 42.15], [3.72, 13.98, 41.28], [1.02, 10.0, 41.28], [2.01, 12.36, 40.2], [4.72, 11.63, 40.2], [3.83, 13.11, 39.33], [1.12, 10.89, 39.32], [5.32, 14.04, 38.93], [2.62, 9.93, 38.95], [0.7, 11.55, 37.58], [3.41, 12.43, 37.59], [4.2, 9.94, 36.23], [1.51, 14.05, 36.22], [0.3, 10.87, 35.84], [3.0, 13.09, 35.85], [2.1, 11.63, 34.97], [4.8, 12.36, 34.97], [0.39, 10.01, 33.88], [3.07, 13.99, 33.9], [2.22, 10.74, 33.11], [4.93, 13.2, 33.11], [3.72, 11.68, 32.62], [1.03, 12.33, 32.62], [4.41, 14.09, 31.44], [1.77, 9.89, 31.46], [2.46, 12.31, 30.07], [5.24, 11.72, 30.08], [4.13, 13.16, 29.88], [1.5, 10.66, 29.79], [0.34, 13.91, 28.78], [3.09, 10.16, 28.89]], "relaxed_positions_A": [[1.51, 6.77, 7.21], [2.26, 4.75, 7.49], [1.37, 2.82, 7.45], [2.21, 1.25, 7.94], [3.99, 1.38, 8.27], [5.18, 6.66, 8.87], [3.93, 4.74, 8.76], [1.18, 4.93, 9.31], [5.35, 3.0, 9.4], [1.27, 1.09, 9.63], [3.99, 6.8, 10.76], [2.69, 4.8, 10.93], [3.92, 2.92, 11.14], [1.21, 3.19, 11.44], [2.44, 1.34, 11.54], [1.4, 6.39, 12.15], [4.98, 6.58, 12.32], [4.01, 5.1, 12.92], [5.15, 3.15, 13.04], [4.2, 0.84, 13.38], [1.5, 1.51, 13.92], [2.45, 6.28, 14.25], [1.31, 4.33, 14.38], [2.28, 2.85, 14.98], [4.1, 3.04, 15.14], [5.15, 1.02, 15.71], [3.92, 6.24, 15.87], [1.22, 6.53, 16.11], [0.0, 4.61, 16.39], [1.31, 2.59, 16.56], [4.01, 1.34, 17.63], [2.7, 6.38, 17.8], [3.92, 4.47, 18.09], [1.22, 4.76, 18.32], [2.45, 2.9, 18.49], [1.4, 0.88, 19.06], [4.98, 1.08, 19.21], [4.01, 6.67, 19.81], [5.15, 4.72, 19.94], [4.2, 2.41, 20.27], [1.5, 3.09, 20.81], [2.45, 0.78, 21.15], [1.31, 5.9, 21.27], [2.28, 4.44, 21.86], [4.09, 4.65, 22.02], [5.15, 2.61, 22.56], [3.93, 0.78, 22.73], [1.21, 1.03, 22.98], [5.33, 6.17, 23.37], [1.31, 4.23, 23.45], [4.02, 3.04, 24.44], [2.69, 0.91, 24.68], [3.85, 6.12, 25.1], [1.16, 6.25, 25.53], [2.45, 4.38, 25.36], [1.4, 2.5, 25.89], [5.01, 2.63, 25.98], [4.1, 1.15, 26.38], [4.97, 6.19, 27.0], [4.21, 3.95, 27.07], [1.51, 13.84, 7.21], [2.26, 11.82, 7.49], [1.37, 9.89, 7.45], [2.21, 8.33, 7.94], [3.99, 8.45, 8.27], [5.18, 13.74, 8.87], [3.93, 11.81, 8.76], [1.18, 12.0, 9.31], [5.35, 10.07, 9.4], [1.27, 8.16, 9.63], [3.99, 13.87, 10.76], [2.69, 11.88, 10.93], [3.92, 10.0, 11.14], [1.21, 10.26, 11.44], [2.44, 8.41, 11.54], [1.4, 13.47, 12.15], [4.98, 13.65, 12.32], [4.01, 12.17, 12.92], [5.15, 10.22, 13.04], [4.2, 7.91, 13.38], [1.5, 8.59, 13.92], [2.45, 13.35, 14.25], [1.31, 11.4, 14.38], [2.28, 9.92, 14.98], [4.1, 10.11, 15.14], [5.15, 8.1, 15.71], [3.92, 13.31, 15.87], [1.22, 13.6, 16.11], [0.0, 11.69, 16.39], [1.31, 9.66, 16.56], [4.01, 8.41, 17.63], [2.7, 13.46, 17.8], [3.92, 11.54, 18.09], [1.22, 11.84, 18.32], [2.45, 9.97, 18.49], [1.4, 7.96, 19.06], [4.98, 8.15, 19.21], [4.01, 13.74, 19.81], [5.15, 11.79, 19.94], [4.2, 9.49, 20.27], [1.5, 10.16, 20.81], [2.45, 7.85, 21.15], [1.31, 12.98, 21.27], [2.28, 11.49, 21.85], [4.1, 11.64, 22.05], [5.13, 9.64, 22.72], [3.88, 7.79, 22.81], [1.19, 8.03, 23.09], [0.01, 13.27, 23.23], [1.32, 11.23, 23.41], [4.03, 9.78, 24.7], [2.59, 7.99, 24.81], [3.87, 13.11, 24.75], [1.26, 13.35, 25.29], [2.55, 11.44, 25.28], [1.35, 9.6, 25.87], [5.02, 9.84, 26.37], [4.13, 8.29, 27.18], [5.03, 13.43, 26.63], [4.26, 11.44, 26.89], [3.72, 0.43, 46.56], [1.03, 4.72, 46.56], [5.2, 1.23, 45.68], [2.51, 3.88, 45.67], [1.45, 2.33, 45.64], [4.15, 2.81, 45.64], [2.38, 4.49, 43.89], [5.07, 0.64, 43.89], [0.46, 2.87, 42.55], [3.15, 2.26, 42.55], [1.95, 3.81, 42.15], [4.65, 1.32, 42.16], [3.76, 4.56, 41.29], [1.06, 0.57, 41.29], [2.06, 2.93, 40.2], [4.76, 2.2, 40.2], [3.87, 3.69, 39.33], [1.16, 1.46, 39.33], [5.36, 4.62, 38.94], [2.66, 0.51, 38.95], [0.74, 2.12, 37.59], [3.45, 3.0, 37.6], [4.24, 0.51, 36.24], [1.55, 4.62, 36.23], [0.34, 1.44, 35.85], [3.04, 3.66, 35.86], [2.14, 2.2, 34.98], [4.84, 2.93, 34.98], [0.43, 0.57, 33.91], [3.16, 4.55, 33.86], [2.22, 1.35, 33.03], [4.9, 3.88, 32.85], [3.7, 2.29, 32.64], [0.99, 2.84, 32.64], [4.58, 4.3, 31.04], [1.76, 0.74, 31.22], [2.77, 2.73, 29.37], [0.14, 2.31, 29.09], [4.31, 3.73, 29.1], [1.63, 1.08, 29.41], [0.71, 4.86, 28.54], [3.1, 0.17, 28.63], [3.72, 5.14, 46.56], [1.03, 9.43, 46.56], [5.2, 5.94, 45.68], [2.51, 8.6, 45.67], [1.45, 7.05, 45.64], [4.15, 7.52, 45.64], [2.38, 9.2, 43.89], [5.07, 5.36, 43.89], [0.46, 7.59, 42.55], [3.15, 6.97, 42.55], [1.95, 8.52, 42.15], [4.65, 6.04, 42.16], [3.76, 9.27, 41.29], [1.06, 5.29, 41.29], [2.06, 7.65, 40.2], [4.76, 6.92, 40.2], [3.87, 8.4, 39.33], [1.16, 6.18, 39.33], [5.36, 9.33, 38.94], [2.66, 5.22, 38.95], [0.74, 6.84, 37.59], [3.45, 7.72, 37.6], [4.24, 5.23, 36.24], [1.55, 9.34, 36.23], [0.34, 6.16, 35.85], [3.04, 8.38, 35.86], [2.14, 6.91, 34.98], [4.84, 7.65, 34.98], [0.41, 5.28, 33.86], [3.16, 9.26, 33.9], [2.23, 6.06, 33.08], [4.91, 8.56, 32.88], [3.74, 6.97, 32.61], [1.03, 7.56, 32.62], [4.6, 9.09, 31.14], [1.77, 5.29, 31.36], [2.64, 7.72, 29.74], [0.12, 7.16, 29.24], [4.2, 8.62, 29.17], [1.69, 6.03, 29.65], [0.44, 9.73, 28.59], [3.3, 5.48, 28.77], [3.72, 9.86, 46.56], [1.03, 14.15, 46.56], [5.2, 10.66, 45.68], [2.51, 13.31, 45.67], [1.45, 11.76, 45.64], [4.15, 12.24, 45.64], [2.38, 13.92, 43.89], [5.07, 10.07, 43.89], [0.46, 12.3, 42.55], [3.15, 11.69, 42.55], [1.95, 13.24, 42.15], [4.65, 10.75, 42.16], [3.76, 13.99, 41.29], [1.06, 10.0, 41.29], [2.06, 12.36, 40.2], [4.76, 11.63, 40.2], [3.87, 13.12, 39.33], [1.16, 10.89, 39.33], [5.36, 14.05, 38.94], [2.66, 9.94, 38.95], [0.74, 11.56, 37.59], [3.45, 12.43, 37.6], [4.24, 9.94, 36.24], [1.55, 14.05, 36.23], [0.34, 10.87, 35.85], [3.04, 13.09, 35.86], [2.14, 11.63, 34.98], [4.84, 12.36, 34.98], [0.42, 10.01, 33.9], [3.11, 14.0, 33.91], [2.24, 10.75, 33.12], [4.94, 13.22, 33.1], [3.75, 11.68, 32.64], [1.06, 12.33, 32.64], [4.44, 14.08, 31.44], [1.79, 9.88, 31.49], [2.47, 12.31, 30.07], [5.27, 11.71, 30.1], [4.14, 13.13, 29.87], [1.52, 10.63, 29.8], [0.36, 13.9, 28.78], [3.12, 10.18, 28.91]], "largest_force_eV_per_A": 0.078}, "notes_on_the_results": {"warnings": ["Alone, the slab of Nb₂O₅ has rearranged, moving an atom of O by 1.3 Å. Its bare levels are that slab's, and the work is measured against it."]}, "run_times": ["structure search with the learned potential PET-MAD and D3 (246 atoms): 509 s on 16 vCPUs (AMD EPYC).", "r²SCAN+rVV10 potentials and edges of a bulk crystal in our DFT code, 2 runs (14 to 20 atoms): 8 to 9 s each on 16 vCPUs (AMD EPYC, Intel Xeon).", "HSE06 band edges of a bulk crystal in our DFT code (20 atoms): 7 s on 60 vCPUs (AMD EPYC).", "HSE06 band edges of a bulk crystal in our DFT code (14 atoms): 19 s on 16 vCPUs (Intel Xeon).", "r²SCAN+rVV10 relaxation of a slab in our DFT code, 3 runs (120 to 246 atoms): 269 to 1,957 s each on 16 vCPUs (Intel Xeon).", "r²SCAN+rVV10 single point of a slab in our DFT code, 3 runs (120 to 246 atoms): 112 to 319 s each on 16 vCPUs (Intel Xeon)."]}